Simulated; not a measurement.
{"formula": "Ca2Sc3S6", "space_group": "C2/m", "property": "plasma frequency and Fermi velocity", "method": {"name": "r²SCAN", "program": "The DFT code and BoltzTraP2 26.3.1", "known_error": "In our tests on 28 metals, its plasma frequencies missed the measured ones by 13% in the median and were mostly too high, most of all in the magnets Fe and FeSn, at 1.7 and 2.6 times the measured."}, "notes": ["BoltzTraP2 interpolated the bands from 687 irreducible k-points. The sums over the Fermi surface are at 300 K, without spin–orbit coupling. The plasma frequency is Drude's, unscreened. All electrons are taken to have one mean free path λ, which isn't calculated. Correlations that make electrons heavier are left out."], "values": {"plasma_frequency_eV": 2.63, "rms_fermi_velocity_1e5_m_per_s": 4.41, "resistivity_times_mean_free_path_1e-16_ohm_m2": 32.2, "lowest_plasma_frequency_eV": 2.28, "highest_plasma_frequency_eV": 2.81, "resistivity_times_mean_free_path_along_best_axis_1e-16_ohm_m2": 28.7, "resistivity_times_mean_free_path_along_worst_axis_1e-16_ohm_m2": 38.9}, "structure": {"cell": {"a": 6.497, "b": 11.248, "c": 6.809, "beta": 108.51}, "sites": [["Ca", "4g", 0, 0.167, 0], ["Sc", "2c", 0, 0, 0.5], ["Sc", "4h", 0, 0.3346, 0.5], ["S", "4i", 0.256, 0, 0.2739], ["S", "8j", 0.2406, 0.1677, 0.7255]], "relaxed_in": "r²SCAN", "starting_structure": "a guess, made by putting other elements into another crystal's structure, and relaxing or resizing it with learned potentials"}, "ground_state": {"method": "r²SCAN", "program": "dft", "energy_above_hull_meV_per_atom": 10, "magnetic_order": "none"}, "notes_on_the_results": {"notes": ["The plasma frequency is 2.81 eV at 9° from a, 2.75 along b and 2.28 at 9° from the normal to the ab plane, with a root mean square of 2.63. On their own k-mesh, these sums have 0.29 states per eV and atom at the Fermi level.", "The resistivity times λ is 28.7 × 10⁻¹⁶ Ω m² at 5° from the normal to the bc plane, 30.6 along b and 38.9 at 5° from c, with a harmonic mean of 32.2."]}, "run_times": {"this_property": ["r²SCAN single point with band energies, 5 runs (11 atoms, 192 k-points): from 16 s (bands at 100 k-points) to 29 s (bands at 320 k-points) on 16 vCPUs (AMD EPYC), summing to 1.9 min.", "BoltzTraP2, band interpolation and Boltzmann transport, 3 runs (11 atoms, 3 bands): from 2 s (100 irreducible k-points) to 4 s (687 irreducible k-points) on 4 vCPUs (AMD EPYC), summing to 8 s.", "Together these used 31 vCPU-minutes."]}}